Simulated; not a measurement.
{"material": "Cmce BaB₂Se₆(001) on Fd-3m La₂Zr₂O₇(110)", "family": "junctions of semiconductors and insulators", "design": {"substrate": "La2Zr2O7", "film": "BaB2Se6", "fit": 1}, "method": "One abrupt interface between two stoichiometric slabs in vacuum, at 0 K, with the film strained to the substrate. Indices are on the axes of each space group's standard setting. Each crystal was relaxed beforehand in r²SCAN+rVV10 in VASP. The learned potential PET-MAD ranked its faces and endings, and with D3 chose the arrangement, and but for magnetic metals and some other magnets set the film's thinning and inner displacements and each slab's far face, which DFT holds as they are. r²SCAN+rVV10 in our DFT code (PAW, 480 eV, dipole correction) relaxed up to 6 Å on each side of the interface, and the same atoms of each slab alone, for up to three pairs of endings. The values are those of the pair with the highest work of separation less the cost of its two cuts, which is the potential's less what the bare slabs gain in DFT. Band edges are those of the unstrained bulk crystals in HSE06, plus any spin–orbit shift from r²SCAN in VASP, lined up by the atoms' potentials in each slab's middle, and followed to the interface along any field there.", "check_against_measurements": {"summary": "The valence offsets were compared with published measurements on 103 pairs, whatever face was measured, and the conduction offsets on 40, many of them derived from measured gaps. They were 0.91 and 0.93 eV off (root mean square). Half of the valence offsets were within 0.38 eV, but 19 missed by over 1 eV, and the worst by 3.9 eV. Sorted afterwards, those with a face that is said to be made neutral by a partly filled plane, or with a warning of a field, did no better than predicting no change, and those with a gap of over 6 eV were about 1.2 eV off. The work and the dipole are unchecked. About a fifth of the library was added after this comparison: most of its magnets, ordered alloys and semimetals, every crystal of over 24 atoms, and those with Pr, Nd or a noble gas.", "properties": {"valence offset": {"bar": "missed, with a mean error in a change of 0.92 eV, against a bar of 0.35 and 1.76 for predicting no change", "least_change_taken_as_resolved": "0.95 eV"}, "conduction offset": {"bar": "missed, with a mean error in a change of 0.70 eV, against a bar of 0.35 and 1.42 for predicting no change", "least_change_taken_as_resolved": "0.95 eV"}}}, "known_limit": "Our DFT code often warns that a k-mesh, which is shifted off Γ, lacks the crystal's symmetry. For 107 bulk crystals with that warning, the HSE06 gaps were within 0.1 eV of VASP's. Its effect on the slabs is untested.", "warnings": ["Nothing tests how far the two crystals would react in time, or whether this interface could be grown. Other faces, endings or oxygen contents can give very different values."], "caution": "Some of these results are doubtful; see the notes after them.", "substrate": {"formula": "La2Zr2O7", "space_group": "Fd-3m", "lattice_lengths_A": [10.784, 10.784, 10.784], "face": "(110)", "cells_in_the_ending": 1, "outer_planes_before_relaxing": "O₂, LaZr at 0.3 Å, O₂ at 0.7 Å, La₂Zr₂O₆ at 2.2 Å (the cut goes through a plane of O₄, and leaves it partly filled, with O₂)", "on_the_relaxed_bare_face": "each element's outermost atom lies at a depth of 0.0 Å for O, 0.2 Å for La and 0.3 Å for Zr", "hse06_gap_eV": 5.55, "r2scan_rvv10_gap_without_spin_orbit_coupling_eV": 4.49, "spin_orbit_coupling_included": true, "bare_ionisation_energy_eV": 6.65, "bare_electron_affinity_eV": 1.1}, "film": {"formula": "BaB2Se6", "space_group": "Cmce", "lattice_lengths_A": [11.283, 7.697, 10.299], "face": "(001)", "cells_in_the_ending": 1, "outer_planes_before_relaxing": "Se, Se₂ at 0.5 Å, BaB₂ at 1.4 Å, Se₂ at 2.4 Å", "on_the_relaxed_bare_face": "each element's outermost atom lies at a depth of 0.0 Å for Se, 1.4 Å for B and 1.7 Å for Ba", "note": "The lattice lengths are the unstrained crystal's, and the bare levels the strained film's.", "hse06_gap_eV": 2.59, "r2scan_rvv10_gap_without_spin_orbit_coupling_eV": 1.95, "spin_orbit_coupling_included": true, "bare_ionisation_energy_eV": 5.91, "bare_electron_affinity_eV": 3.32}, "fit": "2 cells of BaB₂Se₆(001) on 1 of La₂Zr₂O₇(110), with [010] along [1-10], in 82.2 Å² and 182 atoms; the film is strained by −0.9% and −4.4% in the plane and +1.5% along its normal", "values": {"valence_offset_eV": 1.69, "conduction_offset_eV": -1.26, "work_of_separation_J_per_m2": 0.33, "shortest_distance_across_A": 2.6, "interface_dipole_eV": 0.96, "alignment": "straddling (type I), with the lower conduction edge in BaB₂Se₆ and the higher valence edge in BaB₂Se₆"}, "standard_errors": {}, "definitions": {"valence_offset_eV": "The film's valence edge less the substrate's.", "conduction_offset_eV": "The film's conduction edge less the substrate's.", "work_of_separation_J_per_m2": "The energy to part the interface into two relaxed slabs, with the film still strained.", "shortest_distance_across_A": "The shortest distance between an atom of the substrate and one of the film.", "interface_dipole_eV": "How far joining raises the film's levels against the substrate's, from where a common vacuum level puts them."}, "search": ["the learned potential PET-MAD, with D3's dispersion, relaxed 32 placings, and has a work of separation of 0.36 J/m² for this one", "La₂Zr₂O₇ ends, before relaxing and in one cell of its face, in O₂, LaZr at 0.3 Å, O₂ at 0.7 Å, La₂Zr₂O₆ at 2.2 Å (the cut goes through a plane of O₄, and leaves it partly filled, with O₂)", "BaB₂Se₆ ends, before relaxing and in one cell of its face, in Se, Se₂ at 0.5 Å, BaB₂ at 1.4 Å, Se₂ at 2.4 Å"], "other_endings": [], "bonding": "shortest distance across 2.60 Å (Ba–O, the film's atom first); contacts within 1.17 times their covalent radii and 0.7 Å of both atoms' shortest: Ba–O 1.2 per nm² at 2.60 Å, Se–Zr 1.2 per nm² at 3.11 Å, Se–La 3.6 per nm² at 3.24–3.50 Å", "structure": {"cell_A": [[7.625, 0.0, 0.0], [0.0, 10.784, 0.0], [0.0, 0.0, 53.76]], "symbols": "O O La Zr O O La La Zr Zr O O O O O O O O O O La La Zr Zr O O O O La La Zr Zr O O O O O O O O O O La La Zr Zr O O O O La La Zr Zr O O O O O O O O O O La La Zr Zr O O O O La La Zr Zr O O O O O O O O O O La La Zr Zr O O O O La La Zr Zr O O O O O O O O La Zr O O Se Se Se Ba B B Se Se Se Se Se Se Ba B B Se Se Se Se Se Se Ba B B Se Se Se Se Se Se Ba B B Se Se Se Se Se Se Ba B B Se Se Se Se Se Se Ba B B Se Se Se Se Se Se Ba B B Se Se Se Se Se Se Ba B B Se Se Se", "substrate_atoms": 110, "positions_from_the_learned_potential_A": [[5.93, 8.13, 6.96], [1.7, 8.14, 6.95], [3.81, 9.62, 7.18], [7.62, 9.26, 7.28], [1.49, 0.01, 7.51], [6.13, 0.01, 7.5], [1.93, 6.74, 8.96], [5.7, 6.74, 8.95], [1.81, 1.2, 9.12], [5.82, 1.2, 9.12], [3.81, 8.34, 8.99], [0.0, 5.55, 9.1], [0.0, 2.13, 9.05], [3.81, 0.68, 8.83], [0.0, 8.57, 9.11], [3.81, 5.23, 9.04], [1.6, 10.75, 10.64], [2.25, 2.71, 10.5], [5.37, 2.71, 10.49], [6.03, 10.75, 10.65], [7.62, 4.05, 10.8], [3.81, 9.31, 11.03], [7.62, 9.36, 11.02], [3.81, 4.12, 10.8], [6.03, 8.11, 11.28], [5.38, 5.39, 11.31], [2.24, 5.39, 11.31], [1.6, 8.11, 11.29], [5.72, 1.35, 12.84], [1.91, 1.35, 12.84], [5.72, 6.74, 12.84], [1.91, 6.74, 12.84], [0.0, 2.7, 12.84], [3.81, 0.0, 12.84], [3.81, 7.63, 12.84], [0.0, 5.85, 12.84], [3.81, 3.16, 12.84], [0.0, 10.32, 12.84], [5.39, 5.39, 14.42], [6.05, 8.09, 14.42], [1.58, 8.09, 14.42], [2.23, 5.39, 14.42], [3.81, 9.44, 14.75], [0.0, 4.04, 14.75], [3.81, 4.04, 14.75], [0.0, 9.44, 14.75], [2.23, 2.7, 15.08], [1.58, 0.0, 15.08], [6.05, 0.0, 15.08], [5.39, 2.7, 15.08], [1.91, 6.74, 16.66], [5.72, 6.74, 16.66], [1.91, 1.35, 16.66], [5.72, 1.35, 16.66], [3.81, 8.09, 16.66], [0.0, 5.39, 16.66], [0.0, 2.23, 16.66], [3.81, 0.46, 16.66], [0.0, 8.55, 16.66], [3.81, 4.93, 16.66], [1.58, 0.0, 18.24], [2.23, 2.7, 18.24], [5.39, 2.7, 18.24], [6.05, 0.0, 18.24], [0.0, 4.04, 18.56], [3.81, 9.44, 18.56], [0.0, 9.44, 18.56], [3.81, 4.04, 18.56], [6.05, 8.09, 18.89], [5.39, 5.39, 18.89], [2.23, 5.39, 18.89], [1.58, 8.09, 18.89], [5.72, 1.35, 20.47], [1.91, 1.35, 20.47], [5.72, 6.74, 20.47], [1.91, 6.74, 20.47], [0.0, 2.7, 20.47], [3.81, 0.0, 20.47], [3.81, 7.63, 20.47], [0.0, 5.85, 20.47], [3.81, 3.16, 20.47], [0.0, 10.32, 20.47], [5.38, 5.4, 22.02], [6.06, 8.18, 21.89], [1.61, 8.12, 22.05], [2.27, 5.43, 22.01], [3.88, 9.25, 22.27], [7.58, 4.1, 22.49], [3.83, 4.12, 22.5], [0.0, 9.38, 22.32], [2.18, 2.77, 22.74], [1.63, 10.78, 22.7], [5.99, 10.78, 22.68], [5.38, 2.71, 22.77], [1.97, 6.73, 24.3], [5.71, 6.63, 24.66], [1.78, 1.32, 24.16], [5.79, 1.23, 24.21], [3.99, 8.3, 24.34], [0.02, 5.52, 24.24], [7.57, 2.2, 24.32], [3.77, 1.02, 24.65], [7.47, 8.51, 24.19], [3.82, 5.16, 24.3], [1.45, 0.06, 25.73], [6.03, 10.58, 25.65], [3.58, 9.8, 26.1], [0.01, 9.24, 26.02], [6.45, 7.76, 26.69], [1.8, 8.24, 26.07], [7.54, 7.24, 46.81], [5.22, 9.36, 46.38], [5.21, 5.11, 46.38], [6.64, 1.85, 45.08], [6.69, 6.03, 45.38], [6.7, 8.44, 45.38], [0.41, 4.87, 44.42], [0.41, 9.61, 44.42], [5.99, 7.24, 43.84], [2.0, 7.23, 41.64], [0.38, 10.35, 41.14], [0.37, 4.08, 41.14], [6.58, 7.21, 40.15], [6.59, 3.04, 40.15], [6.58, 0.61, 40.16], [5.18, 4.1, 39.16], [5.18, 10.34, 39.17], [3.54, 7.21, 38.66], [7.36, 7.2, 36.42], [5.18, 9.49, 35.92], [5.19, 4.95, 35.91], [6.59, 1.83, 34.93], [6.59, 6.0, 34.92], [6.59, 8.43, 34.94], [0.38, 4.95, 33.94], [0.37, 9.48, 33.95], [5.81, 7.23, 33.44], [2.04, 7.16, 31.17], [0.44, 10.33, 30.74], [0.39, 4.18, 30.59], [6.7, 7.17, 29.27], [6.66, 3.03, 29.65], [6.71, 0.68, 29.76], [5.19, 3.96, 28.63], [5.23, 10.44, 28.81], [3.69, 7.2, 28.28], [3.73, 1.85, 46.81], [1.4, 3.97, 46.38], [1.4, 10.5, 46.38], [2.82, 7.24, 45.08], [2.88, 0.64, 45.38], [2.88, 3.05, 45.38], [4.22, 10.26, 44.42], [4.22, 4.21, 44.42], [2.17, 1.84, 43.84], [5.81, 1.84, 41.64], [4.19, 4.96, 41.14], [4.18, 9.47, 41.14], [2.77, 1.82, 40.15], [2.77, 8.43, 40.15], [2.77, 6.01, 40.16], [1.36, 9.49, 39.16], [1.37, 4.95, 39.17], [7.35, 1.81, 38.66], [3.54, 1.81, 36.42], [1.37, 4.1, 35.92], [1.38, 10.34, 35.91], [2.77, 7.22, 34.93], [2.77, 0.61, 34.92], [2.78, 3.04, 34.94], [4.19, 10.35, 33.94], [4.18, 4.08, 33.95], [2.0, 1.84, 33.44], [5.94, 1.88, 31.24], [4.27, 4.9, 30.63], [4.23, 9.48, 30.74], [2.81, 1.89, 30.05], [2.86, 8.38, 29.74], [2.85, 5.97, 29.69], [1.47, 9.52, 28.78], [1.49, 4.93, 28.62], [7.49, 1.8, 28.23]], "relaxed_positions_A": [[5.93, 8.13, 6.96], [1.7, 8.14, 6.95], [3.81, 9.62, 7.18], [7.62, 9.26, 7.28], [1.49, 0.01, 7.51], [6.13, 0.01, 7.5], [1.93, 6.74, 8.96], [5.7, 6.74, 8.95], [1.81, 1.2, 9.12], [5.82, 1.2, 9.12], [3.81, 8.34, 8.99], [0.0, 5.55, 9.1], [0.0, 2.13, 9.05], [3.81, 0.68, 8.83], [0.0, 8.57, 9.11], [3.81, 5.23, 9.04], [1.6, 10.75, 10.64], [2.25, 2.71, 10.5], [5.37, 2.71, 10.49], [6.03, 10.75, 10.65], [7.62, 4.05, 10.8], [3.81, 9.31, 11.03], [7.62, 9.36, 11.02], [3.81, 4.12, 10.8], [6.03, 8.11, 11.28], [5.38, 5.39, 11.31], [2.24, 5.39, 11.31], [1.6, 8.11, 11.29], [5.72, 1.35, 12.84], [1.91, 1.35, 12.84], [5.72, 6.74, 12.84], [1.91, 6.74, 12.84], [0.0, 2.7, 12.84], [3.81, 0.0, 12.84], [3.81, 7.63, 12.84], [0.0, 5.85, 12.84], [3.81, 3.16, 12.84], [0.0, 10.32, 12.84], [5.39, 5.39, 14.42], [6.05, 8.09, 14.42], [1.58, 8.09, 14.42], [2.23, 5.39, 14.42], [3.81, 9.44, 14.75], [0.0, 4.04, 14.75], [3.81, 4.04, 14.75], [0.0, 9.44, 14.75], [2.23, 2.7, 15.08], [1.58, 0.0, 15.08], [6.05, 0.0, 15.08], [5.39, 2.7, 15.08], [1.91, 6.74, 16.66], [5.72, 6.74, 16.66], [1.91, 1.35, 16.66], [5.72, 1.35, 16.66], [3.81, 8.09, 16.66], [0.0, 5.39, 16.66], [0.0, 2.23, 16.66], [3.81, 0.46, 16.66], [0.0, 8.55, 16.66], [3.81, 4.93, 16.66], [1.58, 0.0, 18.24], [2.23, 2.7, 18.24], [5.39, 2.7, 18.24], [6.05, 0.0, 18.24], [0.0, 4.04, 18.56], [3.81, 9.44, 18.56], [0.0, 9.44, 18.56], [3.81, 4.04, 18.56], [6.05, 8.09, 18.89], [5.39, 5.39, 18.89], [2.23, 5.39, 18.89], [1.58, 8.09, 18.89], [5.72, 1.35, 20.47], [1.91, 1.35, 20.47], [5.72, 6.74, 20.47], [1.91, 6.74, 20.47], [0.0, 2.7, 20.47], [3.81, 0.0, 20.47], [3.81, 7.63, 20.47], [0.0, 5.85, 20.47], [3.81, 3.16, 20.47], [0.0, 10.32, 20.47], [5.39, 5.4, 22.04], [6.05, 8.13, 21.97], [1.6, 8.11, 22.05], [2.27, 5.41, 22.02], [3.86, 9.28, 22.27], [7.61, 4.08, 22.48], [3.83, 4.11, 22.5], [0.0, 9.38, 22.31], [2.2, 2.75, 22.76], [1.62, 10.76, 22.71], [5.99, 10.76, 22.68], [5.39, 2.7, 22.77], [1.98, 6.74, 24.29], [5.74, 6.68, 24.47], [1.79, 1.3, 24.18], [5.79, 1.23, 24.21], [3.95, 8.32, 24.34], [0.04, 5.52, 24.24], [7.58, 2.18, 24.33], [3.78, 0.96, 24.63], [7.53, 8.53, 24.2], [3.83, 5.17, 24.3], [1.47, 0.06, 25.78], [6.05, 10.6, 25.68], [3.61, 9.76, 26.11], [0.02, 9.25, 26.03], [6.41, 7.79, 26.66], [1.8, 8.23, 26.15], [7.45, 7.21, 46.9], [5.12, 9.33, 46.48], [5.12, 5.08, 46.48], [6.54, 1.81, 45.18], [6.6, 6.0, 45.48], [6.6, 8.41, 45.47], [0.31, 4.84, 44.52], [0.32, 9.57, 44.52], [5.89, 7.2, 43.94], [1.9, 7.2, 41.74], [0.28, 10.32, 41.24], [0.27, 4.05, 41.24], [6.49, 7.18, 40.25], [6.49, 3.01, 40.24], [6.49, 0.58, 40.26], [5.08, 4.06, 39.26], [5.09, 10.31, 39.27], [3.44, 7.17, 38.76], [7.26, 7.17, 36.52], [5.09, 9.45, 36.02], [5.09, 4.92, 36.01], [6.49, 1.79, 35.03], [6.49, 5.97, 35.02], [6.49, 8.4, 35.04], [0.28, 4.92, 34.04], [0.27, 9.44, 34.04], [5.72, 7.2, 33.54], [1.91, 7.13, 31.2], [0.36, 10.27, 30.8], [0.33, 4.13, 30.7], [6.66, 7.14, 29.17], [6.6, 2.97, 29.78], [6.63, 0.63, 29.85], [5.12, 3.9, 28.77], [5.14, 10.42, 28.89], [3.61, 7.13, 28.36], [3.63, 1.81, 46.9], [1.31, 3.94, 46.48], [1.31, 10.47, 46.48], [2.73, 7.2, 45.18], [2.79, 0.61, 45.48], [2.79, 3.02, 45.47], [4.13, 10.23, 44.52], [4.13, 4.18, 44.52], [2.08, 1.81, 43.94], [5.72, 1.81, 41.74], [4.1, 4.93, 41.24], [4.09, 9.44, 41.24], [2.68, 1.79, 40.25], [2.68, 8.4, 40.24], [2.68, 5.97, 40.26], [1.27, 9.46, 39.26], [1.28, 4.92, 39.27], [7.26, 1.78, 38.76], [3.45, 1.78, 36.52], [1.27, 4.06, 36.02], [1.28, 10.31, 36.01], [2.68, 7.18, 35.03], [2.68, 0.58, 35.02], [2.68, 3.01, 35.04], [4.1, 10.31, 34.04], [4.09, 4.05, 34.04], [1.91, 1.81, 33.54], [5.85, 1.81, 31.36], [4.2, 4.85, 30.75], [4.13, 9.44, 30.8], [2.73, 1.83, 30.15], [2.77, 8.35, 29.78], [2.78, 5.91, 29.78], [1.4, 9.53, 28.8], [1.44, 4.82, 28.72], [7.45, 1.77, 28.35]], "largest_force_eV_per_A": 0.057}, "notes_on_the_results": {"warnings": ["La₂Zr₂O₇'s bare levels, and so the dipole, are those of its partly filled plane, and may be far from a real surface's. So may the line-up, where the crystals hardly bond.", "In the slab of BaB₂Se₆, the elements' potentials have shifted from the bulk's by amounts that differ by 0.27 eV, and their mean places its edges."]}, "run_times": ["structure search with the learned potential PET-MAD and D3 (182 atoms): 507 s on 16 vCPUs (AMD EPYC).", "r²SCAN+rVV10 potentials and edges of a bulk crystal in our DFT code, 2 runs (18 to 22 atoms): 7 to 9 s each on 16 vCPUs (AMD EPYC).", "HSE06 band edges of a bulk crystal in our DFT code (22 atoms): 13 s on 60 vCPUs (AMD EPYC).", "HSE06 band edges of a bulk crystal in our DFT code (18 atoms): 23 s on 16 vCPUs (Intel Xeon).", "r²SCAN+rVV10 relaxation of a slab in our DFT code, 3 runs (72 to 182 atoms): 149 to 1,352 s each on 16 vCPUs (AMD EPYC, Intel Xeon).", "r²SCAN+rVV10 single point of a slab in our DFT code, 3 runs (72 to 182 atoms): 48 to 557 s each on 16 vCPUs (AMD EPYC, Intel Xeon)."]}